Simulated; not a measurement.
{"reaction": "Pt(CH3)2(cod) + F → Pt(CH2)(CH3)(cod) + HF", "what": "Abstraction in the gas: F takes H from C.", "abbreviations": {"cod": "1,5-cyclooctadiene, C8H12"}, "about": "One reaction of two uncharged molecules in the gas. The first is a precursor for atomic layer or chemical vapour deposition, a fragment of one or the product of its earlier exchanges, and the other a co-reactant, etchant, by-product or radical that it may meet. Such reactions run where doses overlap, and are only analogues of those on a surface. The reaction was listed by rule, so the same pair may react faster in another way, and its molecules may never have been made. Each is taken as a monomer, though some, such as BH3 and many of Al's, dimerise. Formulas show which atoms are joined, and no multiple bonds.", "method": {"program": "PySCF 2.15.1, in Gaussian basis sets with density fitting. Elements beyond Kr have scalar-relativistic core potentials, and lighter ones no relativity.", "search": "The learned potential OrbMol-v2 searched each molecule's shapes, conformers and spins. It sought the path from random guesses with the bonds half made, and by drawing the free molecules together, and followed each saddle down on both sides. Isomers of one complex are taken to interconvert freely.", "structures": "The lowest few forms of each molecule and the lowest path's saddles were relaxed in ωB97X-D3(BJ), in def2-TZVP with def2-SVP on C and H. So were that path's intermediates, and the reactants' complex and the deepest one where the potential binds them by over 34 kJ/mol, in one whole spin. That functional also gave the harmonic vibrations (by finite differences), the dipoles, the Mayer bond orders and the Hirshfeld charges, whose free atoms are spherical, spin-restricted Hartree–Fock ones.", "energies": "Single points on those structures in def2-TZVPD, with no counterpoise correction. ωB97M-V is the main method, and each molecule has the spin that is lowest in it. Open shells are unrestricted, and so is a singlet saddle, pair's complex or molecule with a partly filled d shell, where ωB97X-D3(BJ) finds that lower. Those states were tested for stability only in that functional, from which the others start. The d⁰ molecules of Cr, Ru and Os were tested too, unless a doubt says otherwise, but are taken as open shells only where all four functionals prefer that by 8 kJ/mol or more, since exact exchange favours it. Other singlet molecules are restricted and untested. r²SCAN has no exact exchange, and usually puts barriers too low. Spin–orbit coupling is left out, but for the levels of free O, OH and halogen atoms, which are from separate first-order PBE0 runs in our DFT code.", "thermal_terms": "Ideal gases at 1 bar, of rigid rotors with unscaled harmonic vibrations, each in one conformer. The entropy of modes under about 100 cm⁻¹ is damped by Grimme's formula. All the methods share these terms.", "rates": "Transition-state theory from the free reactants over each saddle, with Eckart's tunnelling. That is in series with their meeting, as hard spheres 5 Å across, and with the products' parting, by detailed balance with such a meeting (or for a single product, with its falling apart at kT/h). They're forward rates, in the limit of high pressure, with any complex in a steady state. An error of 10 kJ/mol changes one eightfold at 300 °C. The shared entropies' error can be tenfold too, and isn't in the spread."}, "known_errors": ["Against measurements on small molecules, ωB97M-V missed three of our five marks. Its reaction enthalpies are off by 7 kJ/mol on average (8%) in 27 cases with no transition metal, which passed, and by 20 (24%) in 14 with one, which missed. Its 16 rates of abstraction are off threefold on average, which passed. Its 12 other rates are off twentyfold, and their changes between like cases by 106%, which missed. The worst are its only two of transition metals: Ti(NMe2)4 with NH3 is ten million times too slow, for no known reason, and Fe(CO)4 with H2, which changes spin, 20,000 times too fast. Its 20 activation energies are off by 7 kJ/mol (42%), which missed. In that order CCSD(T), which lacks that Ti case, is off by 6%, 16%, elevenfold, eightfold and 21%. Four more cases have no calculated rate. Nearly all the rates are of silanes and germanes, and none is of Mo, W, Ru, Rh or Ir, nor of an exchange between centres, a silylation, an addition to an oxo or a transfer of O.", "In 47 random cases with a rate, most of them small, a separate search from other random starts gave one over ten times higher in 1 (2%), by 300,000 times, and over ten times lower in 2.", "DFT refines only the potential's lowest saddle for a stage, unless that fails. "], "molecules": {"Pt(CH3)2(cod)": {"spin": "singlet", "reacting_bonds": ["C–H 1.10 Å, order 0.96"], "charges_e": ["Pt +0.36", "C -0.27"], "dipole_D": 3.82, "symmetry_number": 2}, "F": {"spin": "doublet", "dipole_D": 0.0, "symmetry_number": 1}, "Pt(CH2)(CH3)(cod)": {"spin": "doublet", "charges_e": ["Pt +0.35"], "dipole_D": 3.78, "symmetry_number": 1}, "HF": {"spin": "singlet", "reacting_bonds": ["F–H 0.93 Å, order 0.97"], "charges_e": ["F -0.22"], "dipole_D": 1.9, "symmetry_number": 1}}, "reaction_enthalpy_at_298_K_kJ_mol": {"ωB97M-V": -155.7, "PW6B95-D3(BJ)": -157.7, "PBE0-D3(BJ)": -158.5, "r²SCAN-D4": -171.5, "range": "15.8 kJ/mol, 10% of their mean size", "signs": "agree"}, "of_which_zero_point_kJ_mol": -10.0, "reaction_entropy_at_298_K_J_mol_K": 22.7, "ωB97M-V_reaction_free_energy_at_1_bar_kJ_mol": {"100 °C": -164.2, "200 °C": -166.7, "300 °C": -169.3, "400 °C": -172.0}, "paths": [{"whole_spin": "doublet", "tries": 88, "path": "The lowest found. A lower one may exist.", "stages": [{"no_barrier": "On the potential the free reactants can fall together into the products' complex with no barrier. ωB97X-D3(BJ) single points at 18 places on that approach, from +6 to -174 kJ/mol over those molecules in their lowest spins, show none over 4 kJ/mol, though one between two of them wouldn't show, and that functional and basis tend to bind more than ωB97M-V does."}], "lowest_complexes_found": [{"what": "the reactants' complex", "enthalpy_over_the_free_reactants_at_298_K_kJ_mol": {"ωB97M-V": -190.9, "PW6B95-D3(BJ)": -193.1, "PBE0-D3(BJ)": -189.1, "r²SCAN-D4": -219.0, "range": "29.9 kJ/mol, 15% of their mean size", "signs": "agree"}, "entropy_at_298_K_J_mol_K": -120.5, "parting": ["C–H 1.10 Å, order 0.95"], "forming": ["F–H 2.52 Å, order 0.00"], "other_bonds_between_the_two": ["Pt–F 2.00 Å, order 0.66"], "charge_on_the_first_reactants_atoms_e": 0.39, "spin_on_them": 0.94}]}], "rates": {"no_saddle": "The methods enter only by the reaction's free energy, so their agreement says nothing of the rate's error.", "°C": [100, 200, 300, 400], "log10_rate_constant_cm3_per_molecule_and_s": {"hard spheres": [-9.3, -9.2, -9.2, -9.2]}, "ωB97M-V_log10_chance_per_collision": [0.0, 0.0, 0.0, 0.0], "ωB97M-V_limited_at_300_°C_by": "the reactants' meeting, so this is only a ceiling, and the need to line up can make the real rate far lower"}, "run_times": ["search over shapes, conformers and spins, with the learned potential OrbMol-v2, 2 runs (28 to 29 atoms): 115 to 180 s each on 16 vCPUs (AMD EPYC).", "ωB97X-D3(BJ) relaxations and vibrations, and single points in four functionals, in PySCF, 2 runs (28 to 29 atoms): 2,460 to 5,111 s each on 8 vCPUs (AMD EPYC).", "ωB97X-D3(BJ) relaxations and vibrations, and single points in four functionals, in PySCF, 2 runs (1 to 2 atoms): 7 to 10 s each on 4 vCPUs (AMD EPYC, Intel Xeon).", "search over shapes, conformers and spins, with the learned potential OrbMol-v2 (2 atoms): 12 s on 4 vCPUs (AMD EPYC).", "search for a reaction's path, with the learned potential OrbMol-v2 (30 atoms): 691 s on 16 vCPUs (Intel Xeon).", "ωB97X-D3(BJ) single points along a path, in PySCF (30 atoms): 1,113 s on 16 vCPUs (AMD EPYC).", "ωB97X-D3(BJ) relaxation of a complex, its vibrations, and single points in four functionals, in PySCF (30 atoms): 6,258 s on 16 vCPUs (AMD EPYC)."]}